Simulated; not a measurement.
{"series": "Ordered monolayers: R = 11-hydroxyundecyl; bare rutile SnO₂(110); 4.66 molecules per nm²", "what_changes": "the head", "about": "These values are gathered from the members' own records, and the series may have further members that aren't given here. A pair of members is compared in the methods that have both. The methods disagree on it if two put it in opposite orders, each by more than any stated margin, and it's otherwise too close to tell if one is within that margin. Signs are counted likewise. A percentage is null where the mean size is within the margin. Agreement between methods doesn't show that they're right.", "quantities": [{"quantity": "the energy of the equation, per molecule, in eV", "methods_and_checks": ["Plane-wave PAW DFT in VASP 6.6.1, at 0 K with no vibrations. rev-vdW-DF2 relaxed the structures, and r²SCAN+rVV10, optB88-vdW and BEEF-vdW are single points on those. These calculations missed our marks against measured monolayers, as their changes of work function are off by 69 to 87%, mostly too negative, and their energies are unchecked. A second, harder search of 55 random layers found a packing over 0.1 eV lower for 3 of them, by up to 0.3 eV (16%). It moved their changes of work function, which depend strongly on the packing, by about 0.14 eV (12%) on average, and by up to 1.6 eV."], "members": [{"member": "R–COOH → RCOO* + H*", "note": "Not every molecule has a bond to the face, going by distances. Protons moved as it relaxed. In each cell the molecules have given 1 to the face, where by the equation they give 2. The values are of the relaxed structure.", "rev-vdW-DF2": -2.78, "r²SCAN+rVV10": -3.06, "optB88-vdW": -3.29, "BEEF-vdW": -2.21}, {"member": "R–PO(OH)₂ → RPO₃H* + H*", "note": "Not every molecule has a bond to the face, going by distances. A proton has passed between the cell's heads, which hold 0 and 2 acidic H, so the equation gives only their average form.", "rev-vdW-DF2": -3.53, "r²SCAN+rVV10": -3.87, "optB88-vdW": -4.06, "BEEF-vdW": -2.83}, {"member": "R–SH → RS* + H*", "note": "The layer closes the slab's gap, so electrons pass between the molecules and the slab. These functionals' gaps are too small, so the change of work function may be far off: for a thiol on SnO₂ that transfer made about 1 eV (40%) of it.", "rev-vdW-DF2": -2.18, "r²SCAN+rVV10": -2.34, "optB88-vdW": -2.6, "BEEF-vdW": -1.59}], "agreement": {"margin": 0.1, "all methods": {"on_each_member's_sign": {"agree": 3, "disagree": 0}, "on_each_pair's_order": {"agree": 3, "disagree": 0}}, "r²SCAN+rVV10 against rev-vdW-DF2": {"on_each_member's_sign": {"agree": 3, "disagree": 0}, "on_each_pair's_order": {"agree": 3, "disagree": 0}, "mean_difference": -0.26, "mean_absolute_difference_as_percent_of_the_mean_size": 9.2, "mean_absolute_difference_in_changes_between_members_as_percent_of_their_mean_size": 13.3}, "optB88-vdW against rev-vdW-DF2": {"on_each_member's_sign": {"agree": 3, "disagree": 0}, "on_each_pair's_order": {"agree": 3, "disagree": 0}, "mean_difference": -0.487, "mean_absolute_difference_as_percent_of_the_mean_size": 17.2, "mean_absolute_difference_in_changes_between_members_as_percent_of_their_mean_size": 8.1}, "BEEF-vdW against rev-vdW-DF2": {"on_each_member's_sign": {"agree": 3, "disagree": 0}, "on_each_pair's_order": {"agree": 3, "disagree": 0}, "mean_difference": 0.62, "mean_absolute_difference_as_percent_of_the_mean_size": 21.9, "mean_absolute_difference_in_changes_between_members_as_percent_of_their_mean_size": 9.6}}}, {"quantity": "the change of work function, in eV", "methods_and_checks": ["Plane-wave PAW DFT in VASP 6.6.1, at 0 K with no vibrations. rev-vdW-DF2 relaxed the structures, and r²SCAN+rVV10, optB88-vdW and BEEF-vdW are single points on those. These calculations missed our marks against measured monolayers, as their changes of work function are off by 69 to 87%, mostly too negative, and their energies are unchecked. A second, harder search of 55 random layers found a packing over 0.1 eV lower for 3 of them, by up to 0.3 eV (16%). It moved their changes of work function, which depend strongly on the packing, by about 0.14 eV (12%) on average, and by up to 1.6 eV."], "members": [{"member": "R–COOH → RCOO* + H*", "note": "Not every molecule has a bond to the face, going by distances. Protons moved as it relaxed. In each cell the molecules have given 1 to the face, where by the equation they give 2. The values are of the relaxed structure.", "rev-vdW-DF2": -1.9, "r²SCAN+rVV10": -1.98, "optB88-vdW": -1.89, "BEEF-vdW": -1.83}, {"member": "R–PO(OH)₂ → RPO₃H* + H*", "note": "Not every molecule has a bond to the face, going by distances. A proton has passed between the cell's heads, which hold 0 and 2 acidic H, so the equation gives only their average form.", "rev-vdW-DF2": -1.02, "r²SCAN+rVV10": -1.06, "optB88-vdW": -1.01, "BEEF-vdW": -0.94}, {"member": "R–SH → RS* + H*", "note": "The layer closes the slab's gap, so electrons pass between the molecules and the slab. These functionals' gaps are too small, so the change of work function may be far off: for a thiol on SnO₂ that transfer made about 1 eV (40%) of it.", "rev-vdW-DF2": -1.84, "r²SCAN+rVV10": -1.52, "optB88-vdW": -1.84, "BEEF-vdW": -1.67}], "agreement": {"margin": 0.3, "all methods": {"on_each_member's_sign": {"agree": 3, "disagree": 0}, "on_each_pair's_order": {"agree": 2, "disagree": 0, "too_close_to_tell": 1}}, "r²SCAN+rVV10 against rev-vdW-DF2": {"on_each_member's_sign": {"agree": 3, "disagree": 0}, "on_each_pair's_order": {"agree": 2, "disagree": 0, "too_close_to_tell": 1}, "mean_difference": 0.0667, "mean_absolute_difference_as_percent_of_the_mean_size": 9.2, "mean_absolute_difference_in_changes_between_members_as_percent_of_their_mean_size": 45.5}, "optB88-vdW against rev-vdW-DF2": {"on_each_member's_sign": {"agree": 3, "disagree": 0}, "on_each_pair's_order": {"agree": 2, "disagree": 0, "too_close_to_tell": 1}, "mean_difference": 0.00667, "mean_absolute_difference_as_percent_of_the_mean_size": 0.4, "mean_absolute_difference_in_changes_between_members_as_percent_of_their_mean_size": 1.1}, "BEEF-vdW against rev-vdW-DF2": {"on_each_member's_sign": {"agree": 3, "disagree": 0}, "on_each_pair's_order": {"agree": 2, "disagree": 0, "too_close_to_tell": 1}, "mean_difference": 0.107, "mean_absolute_difference_as_percent_of_the_mean_size": 6.7, "mean_absolute_difference_in_changes_between_members_as_percent_of_their_mean_size": 11.4}}}]}